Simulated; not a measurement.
{"formula": "FrTaN2", "space_group": "I-42d", "property": "orbital make-up of the electronic states", "method": {"name": "r²SCAN, with Löwdin's projections of the states", "program": "our DFT code", "known_error": "In our tests on 61 crystals, our DFT code and VASP agreed within 0.05 eV on a centre and 1 point on a share nine times in ten, but another choice of orbitals often changes a share by 10 to 60% of itself, and typically moves a centre by 0.1 eV, or by 0.3 for an early metal's d and 0.7 for a metal's p."}, "notes": ["Our DFT code projects the states on free atoms' orbitals, made orthogonal by Löwdin's method, and our own script averages over energy, so counts and shares are approximate.", "A shell's centre is the mean energy of the middle 80% of its filled states, over all its element's atoms, and its marks are the means around their 10% and 90% points. Its count includes its share of the bonds, so a formally empty shell has one too.", "What a shell has below the lowest energy that is counted, as in the 2s bands of N, O and F, is left out, so its count can be short.", "Energies are from the valence-band top, and states are counted down to −12 eV. A shell may have gaps between its marks, so its centre is a mean and needn't be a level. Weight in a distant band can pull a mark far out, and the centre too.", "The shares of the highest filled and the lowest empty state are means over any states that are degenerate with them. Those within 0.3 eV can differ, since a flatter band nearby can outweigh that state.", "The rest of the states lies in shells that aren't named, such as most elements' outer s, or in no orbital, as between the atoms. Most metals' empty p shells aren't projected on, so their neighbours' counts and shares take in part of that weight.", "These states are calculated without spin–orbit coupling, which would split Ta 5d.", "The remaining notes are on the crystal's structure and ground state.", "Nearly all the compounds of Fr from which the hull is built are copies of like elements' compounds, so a missing competing phase is likelier than usual.", "The gap in r²SCAN is typically 20 to 30% too narrow, by our tests."], "structure": {"cell": {"a": 6.298, "c": 8.91}, "sites": [["Fr", "4a", 0, 0, 0], ["Ta", "4b", 0, 0, 0.5], ["N", "8d", 0.4877, 0.25, 0.125]], "relaxed_in": "r²SCAN", "starting_structure": "a guess, made by putting other elements into another crystal's structure, with its cell estimated from like compounds, by learned potentials and a fit to DFT's volumes"}, "values": {"filled_shells": {"Ta 5d": {"electrons_per_atom": 2.9, "centre_eV": -3.11, "lower_mark_eV": -4.0, "upper_mark_eV": -1.6}, "N 2p": {"electrons_per_atom": 4.2, "centre_eV": -2.26, "lower_mark_eV": -3.8, "upper_mark_eV": -0.5}}, "shares_within_0.3_eV_of_the_valence_band_top_percent": {"N 2p": 94, "Ta 5d": 3, "the rest": 3}, "shares_within_0.3_eV_of_the_conduction_band_bottom_percent": {"Ta 5d": 90, "N 2p": 4, "the rest": 6}, "shares_of_the_highest_filled_state_percent": {"N 2p": 98, "the rest": 2}, "shares_of_the_lowest_empty_state_percent": {"Ta 5d": 99, "the rest": 1}}, "ground_state": {"method": "r²SCAN", "program": "our DFT code", "energy_above_hull_meV_per_atom": 0, "magnetic_order": "none"}, "run_times": {"this_property": ["Our DFT code, r²SCAN single point with density of states (8 atoms, 6×6×6 k-mesh, 13×13×13 k-mesh for the density of states): 38 s on 16 vCPUs (Intel Xeon)."]}}